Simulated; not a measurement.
{"material": "P2₁/c NdSe₂(100) on F-43m CdSe(110)", "family": "junctions of semiconductors and insulators", "design": {"substrate": "CdSe F-43m", "film": "NdSe2", "fit": 1}, "method": "One abrupt interface between two stoichiometric slabs in vacuum, at 0 K, with the film strained to the substrate. Indices are on the axes of each space group's standard setting. Each crystal was relaxed beforehand in r²SCAN+rVV10 in VASP. The learned potential PET-MAD ranked its faces and endings, and with D3 chose the arrangement, and but for magnetic metals and some other magnets set the film's thinning and inner displacements and each slab's far face, which DFT holds as they are. r²SCAN+rVV10 in our DFT code (PAW, 480 eV, dipole correction) relaxed up to 6 Å on each side of the interface, and the same atoms of each slab alone, for up to three pairs of endings. The values are those of the pair with the highest work of separation less the cost of its two cuts, which is the potential's less what the bare slabs gain in DFT. Band edges are those of the unstrained bulk crystals in HSE06, plus any spin–orbit shift from r²SCAN in VASP, lined up by the atoms' potentials in each slab's middle, and followed to the interface along any field there.", "check_against_measurements": {"summary": "The valence offsets were compared with published measurements on 103 pairs, whatever face was measured, and the conduction offsets on 40, many of them derived from measured gaps. They were 0.91 and 0.93 eV off (root mean square). Half of the valence offsets were within 0.38 eV, but 19 missed by over 1 eV, and the worst by 3.9 eV. Sorted afterwards, those with a face that is said to be made neutral by a partly filled plane, or with a warning of a field, did no better than predicting no change, and those with a gap of over 6 eV were about 1.2 eV off. The work and the dipole are unchecked. About a fifth of the library was added after this comparison: most of its magnets, ordered alloys and semimetals, every crystal of over 24 atoms, and those with Pr, Nd or a noble gas.", "properties": {"valence offset": {"bar": "missed, with a mean error in a change of 0.92 eV, against a bar of 0.35 and 1.76 for predicting no change", "least_change_taken_as_resolved": "0.95 eV"}, "conduction offset": {"bar": "missed, with a mean error in a change of 0.70 eV, against a bar of 0.35 and 1.42 for predicting no change", "least_change_taken_as_resolved": "0.95 eV"}}}, "known_limit": "Our DFT code often warns that a k-mesh, which is shifted off Γ, lacks the crystal's symmetry. For 107 bulk crystals with that warning, the HSE06 gaps were within 0.1 eV of VASP's. Its effect on the slabs is untested.", "warnings": ["The 4f electrons of Nd are held in the core, as for a trivalent atom, by pslibrary's PAW files with an added f projector that was set by agreement with VASP.", "In real NdSe₂, 4f levels can lie inside this gap, which may then be narrower, and neither code has them.", "Nothing tests how far the two crystals would react in time, or whether this interface could be grown. Other faces, endings or oxygen contents can give very different values."], "substrate": {"formula": "CdSe", "space_group": "F-43m", "lattice_lengths_A": [6.111, 6.111, 6.111], "face": "(110)", "cells_in_the_ending": 1, "outer_planes_before_relaxing": "CdSe, CdSe at 2.2 Å", "on_the_relaxed_bare_face": "each element's outermost atom lies at a depth of 0.0 Å for Se and 0.7 Å for Cd", "hse06_gap_eV": 1.39, "r2scan_rvv10_gap_without_spin_orbit_coupling_eV": 1.01, "spin_orbit_coupling_included": true, "bare_ionisation_energy_eV": 6.18, "bare_electron_affinity_eV": 4.79}, "film": {"formula": "NdSe2", "space_group": "P2_1/c", "lattice_lengths_A": [8.487, 4.184, 8.402], "face": "(100)", "cells_in_the_ending": 1, "outer_planes_before_relaxing": "Se₂, Nd₂ at 0.8 Å", "on_the_relaxed_bare_face": "each element's outermost atom lies at a depth of 0.0 Å for Se and 0.9 Å for Nd", "note": "The lattice lengths are the unstrained crystal's, and the bare levels the strained film's.", "hse06_gap_eV": 0.44, "r2scan_rvv10_gap_without_spin_orbit_coupling_eV": 0.17, "spin_orbit_coupling_included": true, "bare_ionisation_energy_eV": 5.43, "bare_electron_affinity_eV": 4.99}, "fit": "3 cells of NdSe₂(100) on 4 of CdSe(110), with [001] along [1-10], in 105.6 Å² and 196 atoms; the film is strained by +2.9% and −2.6% in the plane and +0.2% along its normal", "values": {"valence_offset_eV": 0.65, "conduction_offset_eV": -0.29, "work_of_separation_J_per_m2": 0.69, "shortest_distance_across_A": 2.72, "interface_dipole_eV": -0.09, "alignment": "straddling (type I), with the lower conduction edge in NdSe₂ and the higher valence edge in NdSe₂"}, "standard_errors": {}, "definitions": {"valence_offset_eV": "The film's valence edge less the substrate's.", "conduction_offset_eV": "The film's conduction edge less the substrate's.", "work_of_separation_J_per_m2": "The energy to part the interface into two relaxed slabs, with the film still strained.", "shortest_distance_across_A": "The shortest distance between an atom of the substrate and one of the film.", "interface_dipole_eV": "How far joining raises the film's levels against the substrate's, from where a common vacuum level puts them."}, "search": ["the learned potential PET-MAD, with D3's dispersion, relaxed 32 placings, and has a work of separation of 0.68 J/m² for this one", "CdSe ends, before relaxing and in one cell of its face, in CdSe, CdSe at 2.2 Å", "NdSe₂ ends, before relaxing and in one cell of its face, in Se₂, Nd₂ at 0.8 Å", "the potential has no spin, and was given La in place of Nd"], "other_endings": [], "bonding": "shortest distance across 2.72 Å (Se–Cd, the film's atom first); contacts within 1.17 times their covalent radii and 0.7 Å of both atoms' shortest: Se–Cd 3.8 per nm² at 2.72–2.73 Å, Nd–Se 3.8 per nm² at 3.06–3.13 Å", "structure": {"cell_A": [[8.642, 0.0, 0.0], [0.0, 12.222, 0.0], [0.0, 0.0, 61.44]], "symbols": "Cd Se Cd Se Cd Se Cd Se Cd Se Cd Se Cd Se Cd Se Cd Se Cd Se Cd Se Cd Se Cd Se Cd Se Cd Se Cd Se Cd Se Cd Se Cd Se Cd Se Cd Se Cd Se Cd Se Cd Se Cd Se Cd Se Cd Se Cd Se Cd Se Cd Se Cd Se Cd Se Cd Se Cd Se Cd Se Cd Se Cd Se Cd Se Cd Se Cd Se Cd Se Cd Se Cd Se Cd Se Se Se Nd Nd Se Se Se Se Nd Nd Se Se Se Se Nd Nd Se Se Se Se Nd Nd Se Se Se Se Nd Nd Se Se Se Se Nd Nd Se Se Se Se Nd Nd Se Se Se Se Nd Nd Se Se Se Se Nd Nd Se Se Se Se Nd Nd Se Se Se Se Nd Nd Se Se Se Se Nd Nd Se Se Se Se Nd Nd Se Se Se Se Nd Nd Se Se Se Se Nd Nd Se Se Se Se Nd Nd Se Se Se Se Nd Nd Se Se Se Se Nd Nd Se Se", "substrate_atoms": 88, "positions_from_the_learned_potential_A": [[0.0, 0.48, 7.61], [2.17, 1.69, 6.88], [2.17, 3.07, 9.1], [0.0, 4.6, 9.27], [0.01, 0.04, 11.43], [2.16, 1.57, 11.34], [2.16, 3.06, 13.53], [0.0, 4.58, 13.53], [0.0, 0.0, 15.69], [2.16, 1.53, 15.69], [2.16, 3.06, 17.85], [0.0, 4.58, 17.85], [0.0, 0.0, 20.01], [2.16, 1.53, 20.01], [2.16, 3.06, 22.17], [0.0, 4.58, 22.17], [8.64, 0.18, 24.21], [2.16, 1.68, 24.43], [2.15, 3.04, 26.77], [8.64, 4.61, 26.73], [0.0, 11.95, 28.39], [2.15, 1.2, 28.67], [0.0, 6.59, 7.61], [2.17, 7.8, 6.88], [2.17, 9.18, 9.1], [0.0, 10.71, 9.27], [0.01, 6.15, 11.43], [2.16, 7.68, 11.34], [2.16, 9.17, 13.53], [0.0, 10.69, 13.53], [0.0, 6.11, 15.69], [2.16, 7.64, 15.69], [2.16, 9.17, 17.85], [0.0, 10.69, 17.85], [0.0, 6.11, 20.01], [2.16, 7.64, 20.01], [2.16, 9.17, 22.17], [0.0, 10.69, 22.17], [8.63, 5.96, 24.42], [2.15, 7.48, 24.24], [2.15, 9.19, 26.2], [8.63, 10.65, 26.16], [0.0, 6.62, 28.43], [2.15, 8.13, 28.59], [4.33, 0.48, 7.61], [6.49, 1.69, 6.88], [6.49, 3.07, 9.1], [4.32, 4.6, 9.27], [4.33, 0.04, 11.43], [6.49, 1.57, 11.34], [6.48, 3.06, 13.53], [4.32, 4.58, 13.53], [4.32, 0.0, 15.69], [6.48, 1.53, 15.69], [6.48, 3.06, 17.85], [4.32, 4.58, 17.85], [4.32, 0.0, 20.01], [6.48, 1.53, 20.01], [6.48, 3.06, 22.17], [4.32, 4.58, 22.17], [4.32, 0.17, 24.22], [6.48, 1.69, 24.43], [6.47, 3.03, 26.78], [4.31, 4.62, 26.74], [4.3, 11.96, 28.38], [6.47, 1.18, 28.65], [4.33, 6.59, 7.61], [6.49, 7.8, 6.88], [6.49, 9.18, 9.1], [4.32, 10.71, 9.27], [4.33, 6.15, 11.43], [6.49, 7.68, 11.34], [6.48, 9.17, 13.53], [4.32, 10.69, 13.53], [4.32, 6.11, 15.69], [6.48, 7.64, 15.69], [6.48, 9.17, 17.85], [4.32, 10.69, 17.85], [4.32, 6.11, 20.01], [6.48, 7.64, 20.01], [6.48, 9.17, 22.17], [4.32, 10.69, 22.17], [4.32, 5.96, 24.43], [6.48, 7.49, 24.25], [6.48, 9.18, 26.23], [4.31, 10.64, 26.16], [4.31, 6.64, 28.43], [6.48, 8.12, 28.61], [6.41, 0.69, 54.56], [2.09, 0.6, 54.56], [4.28, 2.81, 53.69], [8.6, 2.55, 53.7], [4.2, 0.94, 51.34], [8.52, 0.35, 51.34], [2.17, 2.4, 51.32], [6.49, 2.96, 51.33], [2.09, 0.53, 48.94], [6.42, 0.76, 48.94], [8.59, 2.65, 48.15], [4.27, 2.71, 48.16], [6.44, 0.67, 45.91], [2.12, 0.61, 45.91], [4.3, 2.79, 45.12], [8.62, 2.56, 45.12], [4.23, 0.92, 42.79], [8.54, 0.36, 42.79], [2.18, 2.4, 42.77], [6.52, 2.96, 42.77], [2.11, 0.53, 40.44], [6.44, 0.76, 40.44], [8.61, 2.65, 39.65], [4.29, 2.71, 39.65], [6.46, 0.67, 37.41], [2.14, 0.61, 37.41], [4.32, 2.79, 36.62], [8.63, 2.56, 36.62], [4.26, 0.89, 34.22], [8.55, 0.3, 34.19], [2.22, 2.32, 34.25], [6.52, 2.89, 34.3], [2.13, 0.63, 31.74], [6.45, 0.83, 31.76], [8.61, 2.74, 31.12], [4.32, 2.82, 31.11], [6.41, 4.76, 54.56], [2.09, 4.67, 54.56], [4.28, 6.89, 53.69], [8.6, 6.62, 53.7], [4.2, 5.01, 51.34], [8.52, 4.42, 51.34], [2.17, 6.48, 51.32], [6.49, 7.04, 51.33], [2.09, 4.61, 48.94], [6.42, 4.83, 48.94], [8.59, 6.73, 48.15], [4.27, 6.78, 48.16], [6.44, 4.74, 45.91], [2.12, 4.68, 45.91], [4.3, 6.87, 45.12], [8.62, 6.63, 45.12], [4.23, 5.0, 42.79], [8.54, 4.43, 42.79], [2.18, 6.48, 42.77], [6.52, 7.03, 42.77], [2.11, 4.61, 40.44], [6.44, 4.83, 40.44], [8.61, 6.73, 39.65], [4.29, 6.78, 39.65], [6.46, 4.74, 37.41], [2.14, 4.68, 37.41], [4.32, 6.87, 36.62], [8.63, 6.63, 36.62], [4.21, 5.0, 34.32], [8.54, 4.42, 34.33], [2.2, 6.52, 34.27], [6.53, 7.1, 34.2], [2.13, 4.54, 32.04], [6.44, 4.77, 32.03], [0.01, 6.58, 31.17], [4.28, 6.65, 31.17], [6.41, 8.84, 54.56], [2.09, 8.75, 54.56], [4.28, 10.96, 53.69], [8.6, 10.7, 53.7], [4.2, 9.09, 51.34], [8.52, 8.49, 51.34], [2.17, 10.55, 51.32], [6.49, 11.11, 51.33], [2.09, 8.68, 48.94], [6.42, 8.91, 48.94], [8.59, 10.8, 48.15], [4.27, 10.86, 48.16], [6.44, 8.82, 45.91], [2.12, 8.76, 45.91], [4.3, 10.94, 45.12], [8.62, 10.71, 45.12], [4.23, 9.07, 42.79], [8.54, 8.51, 42.79], [2.18, 10.55, 42.77], [6.52, 11.11, 42.77], [2.11, 8.68, 40.44], [6.44, 8.91, 40.44], [8.61, 10.8, 39.65], [4.29, 10.86, 39.65], [6.46, 8.82, 37.41], [2.14, 8.76, 37.41], [4.32, 10.94, 36.62], [8.63, 10.71, 36.62], [4.23, 9.12, 34.15], [8.58, 8.52, 34.19], [2.19, 10.55, 34.13], [6.52, 11.11, 34.14], [2.13, 8.67, 31.73], [6.45, 8.86, 31.72], [8.63, 10.8, 30.87], [4.3, 10.85, 30.88]], "relaxed_positions_A": [[0.0, 0.48, 7.61], [2.17, 1.69, 6.88], [2.17, 3.07, 9.1], [0.0, 4.6, 9.27], [0.01, 0.04, 11.43], [2.16, 1.57, 11.34], [2.16, 3.06, 13.53], [0.0, 4.58, 13.53], [0.0, 0.0, 15.69], [2.16, 1.53, 15.69], [2.16, 3.06, 17.85], [0.0, 4.58, 17.85], [0.0, 0.0, 20.01], [2.16, 1.53, 20.01], [2.16, 3.06, 22.17], [0.0, 4.58, 22.17], [8.64, 0.2, 24.2], [2.16, 1.7, 24.44], [2.16, 3.03, 26.81], [8.63, 4.61, 26.75], [-0.0, 11.91, 28.39], [2.15, 1.16, 28.69], [0.0, 6.59, 7.61], [2.17, 7.8, 6.88], [2.17, 9.18, 9.1], [0.0, 10.71, 9.27], [0.01, 6.15, 11.43], [2.16, 7.68, 11.34], [2.16, 9.17, 13.53], [0.0, 10.69, 13.53], [0.0, 6.11, 15.69], [2.16, 7.64, 15.69], [2.16, 9.17, 17.85], [0.0, 10.69, 17.85], [0.0, 6.11, 20.01], [2.16, 7.64, 20.01], [2.16, 9.17, 22.17], [0.0, 10.69, 22.17], [8.64, 5.96, 24.43], [2.16, 7.47, 24.24], [2.15, 9.2, 26.21], [8.64, 10.65, 26.14], [0.0, 6.64, 28.44], [2.15, 8.17, 28.61], [4.33, 0.48, 7.61], [6.49, 1.69, 6.88], [6.49, 3.07, 9.1], [4.32, 4.6, 9.27], [4.33, 0.04, 11.43], [6.49, 1.57, 11.34], [6.48, 3.06, 13.53], [4.32, 4.58, 13.53], [4.32, 0.0, 15.69], [6.48, 1.53, 15.69], [6.48, 3.06, 17.85], [4.32, 4.58, 17.85], [4.32, 0.0, 20.01], [6.48, 1.53, 20.01], [6.48, 3.06, 22.17], [4.32, 4.58, 22.17], [4.32, 0.19, 24.21], [6.48, 1.7, 24.45], [6.47, 3.02, 26.83], [4.32, 4.62, 26.76], [4.31, 11.91, 28.38], [6.47, 1.14, 28.68], [4.33, 6.59, 7.61], [6.49, 7.8, 6.88], [6.49, 9.18, 9.1], [4.32, 10.71, 9.27], [4.33, 6.15, 11.43], [6.49, 7.68, 11.34], [6.48, 9.17, 13.53], [4.32, 10.69, 13.53], [4.32, 6.11, 15.69], [6.48, 7.64, 15.69], [6.48, 9.17, 17.85], [4.32, 10.69, 17.85], [4.32, 6.11, 20.01], [6.48, 7.64, 20.01], [6.48, 9.17, 22.17], [4.32, 10.69, 22.17], [4.32, 5.95, 24.43], [6.48, 7.48, 24.26], [6.48, 9.19, 26.24], [4.32, 10.64, 26.14], [4.31, 6.66, 28.43], [6.48, 8.15, 28.64], [6.4, 0.68, 54.45], [2.08, 0.59, 54.45], [4.27, 2.8, 53.58], [8.59, 2.54, 53.58], [4.19, 0.93, 51.23], [8.51, 0.33, 51.23], [2.16, 2.39, 51.21], [6.48, 2.95, 51.21], [2.08, 0.52, 48.83], [6.41, 0.75, 48.83], [8.58, 2.64, 48.04], [4.26, 2.7, 48.04], [6.43, 0.66, 45.8], [2.11, 0.6, 45.79], [4.29, 2.78, 45.01], [8.6, 2.55, 45.01], [4.22, 0.91, 42.67], [8.52, 0.35, 42.68], [2.17, 2.39, 42.66], [6.5, 2.95, 42.66], [2.1, 0.52, 40.33], [6.43, 0.75, 40.33], [8.6, 2.64, 39.54], [4.28, 2.7, 39.54], [6.45, 0.66, 37.29], [2.13, 0.6, 37.29], [4.31, 2.78, 36.5], [8.62, 2.55, 36.51], [4.28, 0.86, 34.15], [8.56, 0.31, 34.13], [2.22, 2.27, 34.17], [6.51, 2.87, 34.24], [2.13, 0.61, 31.7], [6.46, 0.86, 31.73], [8.62, 2.76, 31.07], [4.33, 2.83, 31.07], [6.4, 4.75, 54.45], [2.08, 4.66, 54.45], [4.27, 6.88, 53.58], [8.59, 6.61, 53.58], [4.19, 5.0, 51.23], [8.51, 4.41, 51.23], [2.16, 6.47, 51.21], [6.48, 7.03, 51.21], [2.08, 4.6, 48.83], [6.41, 4.82, 48.83], [8.58, 6.72, 48.04], [4.26, 6.77, 48.04], [6.43, 4.73, 45.8], [2.11, 4.67, 45.79], [4.29, 6.86, 45.01], [8.6, 6.62, 45.01], [4.22, 4.99, 42.67], [8.52, 4.42, 42.68], [2.17, 6.47, 42.66], [6.5, 7.02, 42.66], [2.1, 4.6, 40.33], [6.43, 4.82, 40.33], [8.6, 6.72, 39.54], [4.28, 6.77, 39.54], [6.45, 4.73, 37.29], [2.13, 4.67, 37.29], [4.31, 6.86, 36.5], [8.62, 6.62, 36.51], [4.21, 4.98, 34.27], [8.53, 4.43, 34.27], [2.19, 6.52, 34.22], [6.54, 7.12, 34.13], [2.12, 4.51, 32.07], [6.44, 4.77, 32.05], [0.02, 6.54, 31.15], [4.29, 6.62, 31.16], [6.4, 8.83, 54.45], [2.08, 8.74, 54.45], [4.27, 10.95, 53.58], [8.59, 10.69, 53.58], [4.19, 9.08, 51.23], [8.51, 8.48, 51.23], [2.16, 10.54, 51.21], [6.48, 11.1, 51.21], [2.08, 8.67, 48.83], [6.41, 8.9, 48.83], [8.58, 10.79, 48.04], [4.26, 10.85, 48.04], [6.43, 8.81, 45.8], [2.11, 8.75, 45.79], [4.29, 10.93, 45.01], [8.6, 10.7, 45.01], [4.22, 9.06, 42.67], [8.52, 8.49, 42.68], [2.17, 10.54, 42.66], [6.5, 11.1, 42.66], [2.1, 8.67, 40.33], [6.43, 8.9, 40.33], [8.6, 10.79, 39.54], [4.28, 10.85, 39.54], [6.45, 8.81, 37.29], [2.13, 8.75, 37.29], [4.31, 10.93, 36.5], [8.62, 10.7, 36.51], [4.23, 9.09, 34.1], [8.6, 8.54, 34.13], [2.2, 10.53, 34.06], [6.53, 11.11, 34.07], [2.14, 8.63, 31.71], [6.45, 8.87, 31.69], [8.65, 10.77, 30.88], [4.3, 10.83, 30.89]], "largest_force_eV_per_A": 0.016}, "run_times": ["structure search with the learned potential PET-MAD and D3 (196 atoms): 170 s on 16 vCPUs (AMD EPYC).", "r²SCAN+rVV10 potentials and edges of a bulk crystal in our DFT code, 2 runs (2 to 12 atoms): 6 to 17 s each on 16 vCPUs (AMD EPYC, Intel Xeon).", "HSE06 band edges of a bulk crystal in our DFT code (2 atoms): 11 s on 16 vCPUs (Intel Xeon).", "HSE06 band edges of a bulk crystal in our DFT code (12 atoms): 132 s on 16 vCPUs (Intel Xeon).", "r²SCAN+rVV10 relaxation of a slab in our DFT code, 3 runs (88 to 196 atoms): 49 to 1,051 s each on 16 vCPUs (AMD EPYC, Intel Xeon).", "r²SCAN+rVV10 single point of a slab in our DFT code, 3 runs (88 to 196 atoms): 58 to 1,116 s each on 16 vCPUs (AMD EPYC, Intel Xeon)."]}